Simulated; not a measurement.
{"series": "Wet etching by HO₂⁻, keeping its O–O bond, with 3 further water molecules: Si–OSi(OH)₃, with OH or F on the centre", "what_changes": "the number of F groups on the centre", "about": "These values are gathered from the members' own records, and the series may have further members that aren't given here. A pair of members is compared in the methods that have both. The methods disagree on it if two put it in opposite orders, each by more than any stated margin, and it's otherwise too close to tell if one is within that margin. Signs are counted likewise. A percentage is null where the mean size is within the margin. Agreement between methods doesn't show that they're right.", "quantities": [{"quantity": "the free-energy barrier at 25 °C, in kJ/mol, as the largest rise from the separate reactants, their complex or an intermediate", "methods_and_checks": ["Each cluster is a free molecule, whose name gives the bond that breaks after a dash, or as atoms 1 and 2 of its SMILES, and one step's rate isn't a film's etch rate. The functionals' values are def2-TZVPD single points by PySCF 2.15.1, in SMD water unless another continuum is named, on B3LYP-D4's structures, which a learned potential proposed, and with B3LYP-D4's vibrations. Any CCSD(T) is Psi4 1.11's DLPNO, with MP2's correction to the basis limit and ωB97M-V's solvation. The separate reactants are the cluster alone, and the etchant with its waters, each at 1 mol/L but for water, which is pure. Every method's barrier is along the path whose top is the lowest found by ωB97M-V, though it may start from a minimum beside that path, and every method's highest free energy is on that same path, which needn't be the lowest by the other methods. These calculations missed their check against measurements. ωB97M-V's barriers are 13 kJ/mol (17%) off on average for molecules in water, and order 49 of 53 clearly different pairs rightly, but its differences are about as far off as the measured ones are large. Against films' etch rates it's 27 kJ/mol (30%) off for Si, Ge and their compounds, and 44 (54%) too low for metals' oxides. It orders only 24 of 35 clear pairs of films rightly, and wrongly makes nitride faster than silica in dilute HF, and Ge slower than Si in H₂O₂."], "members": [{"member": "Si(OH)₃–OSi(OH)₃", "note": "Associative.", "ωB97M-V": 58.7, "PBE0-D3(BJ)": 64.6, "r²SCAN-D4": 59.2, "LC-ωPBE-D3(BJ)": 63.1, "ωB97M-V in C-PCM": 58.4}, {"member": "Si(OH)₂F–OSi(OH)₃", "note": "Associative.", "ωB97M-V": 55.0, "PBE0-D3(BJ)": 58.7, "r²SCAN-D4": 54.3, "LC-ωPBE-D3(BJ)": 55.8, "ωB97M-V in C-PCM": 53.1}, {"member": "Si(OH)F₂–OSi(OH)₃", "note": "Associative.", "ωB97M-V": 78.7, "PBE0-D3(BJ)": 77.3, "r²SCAN-D4": 64.4, "LC-ωPBE-D3(BJ)": 75.2, "ωB97M-V in C-PCM": 84.7}, {"member": "SiF₃–OSi(OH)₃", "note": "Associative. Its record lists a doubt.", "ωB97M-V": 45.2, "PBE0-D3(BJ)": 48.0, "r²SCAN-D4": 41.6, "LC-ωPBE-D3(BJ)": 42.9, "ωB97M-V in C-PCM": 55.5}], "agreement": {"margin": 4.0, "all methods": {"on_each_member's_sign": {"agree": 4, "disagree": 0}, "on_each_pair's_order": {"agree": 3, "disagree": 0, "too_close_to_tell": 3}}, "PBE0-D3(BJ) against ωB97M-V": {"on_each_member's_sign": {"agree": 4, "disagree": 0}, "on_each_pair's_order": {"agree": 5, "disagree": 0, "too_close_to_tell": 1}, "mean_difference": 2.75, "mean_absolute_difference_as_percent_of_the_mean_size": 5.8, "mean_absolute_difference_in_changes_between_members_as_percent_of_their_mean_size": 21.9}, "r²SCAN-D4 against ωB97M-V": {"on_each_member's_sign": {"agree": 4, "disagree": 0}, "on_each_pair's_order": {"agree": 5, "disagree": 0, "too_close_to_tell": 1}, "mean_difference": -4.53, "mean_absolute_difference_as_percent_of_the_mean_size": 8.0, "mean_absolute_difference_in_changes_between_members_as_percent_of_their_mean_size": 45.4}, "LC-ωPBE-D3(BJ) against ωB97M-V": {"on_each_member's_sign": {"agree": 4, "disagree": 0}, "on_each_pair's_order": {"agree": 5, "disagree": 0, "too_close_to_tell": 1}, "mean_difference": -0.15, "mean_absolute_difference_as_percent_of_the_mean_size": 4.6, "mean_absolute_difference_in_changes_between_members_as_percent_of_their_mean_size": 25.7}, "ωB97M-V in C-PCM against ωB97M-V": {"on_each_member's_sign": {"agree": 4, "disagree": 0}, "on_each_pair's_order": {"agree": 3, "disagree": 0, "too_close_to_tell": 3}, "mean_difference": 3.52, "mean_absolute_difference_as_percent_of_the_mean_size": 7.8, "mean_absolute_difference_in_changes_between_members_as_percent_of_their_mean_size": 41.2}}}, {"quantity": "the path's highest free energy above the separate reactants at 25 °C, in kJ/mol", "methods_and_checks": ["Each cluster is a free molecule, whose name gives the bond that breaks after a dash, or as atoms 1 and 2 of its SMILES, and one step's rate isn't a film's etch rate. The functionals' values are def2-TZVPD single points by PySCF 2.15.1, in SMD water unless another continuum is named, on B3LYP-D4's structures, which a learned potential proposed, and with B3LYP-D4's vibrations. Any CCSD(T) is Psi4 1.11's DLPNO, with MP2's correction to the basis limit and ωB97M-V's solvation. The separate reactants are the cluster alone, and the etchant with its waters, each at 1 mol/L but for water, which is pure. Every method's barrier is along the path whose top is the lowest found by ωB97M-V, though it may start from a minimum beside that path, and every method's highest free energy is on that same path, which needn't be the lowest by the other methods. These calculations missed their check against measurements. ωB97M-V's barriers are 13 kJ/mol (17%) off on average for molecules in water, and order 49 of 53 clearly different pairs rightly, but its differences are about as far off as the measured ones are large. Against films' etch rates it's 27 kJ/mol (30%) off for Si, Ge and their compounds, and 44 (54%) too low for metals' oxides. It orders only 24 of 35 clear pairs of films rightly, and wrongly makes nitride faster than silica in dilute HF, and Ge slower than Si in H₂O₂."], "members": [{"member": "Si(OH)₃–OSi(OH)₃", "ωB97M-V": 48.6, "PBE0-D3(BJ)": 45.8, "r²SCAN-D4": 38.1, "LC-ωPBE-D3(BJ)": 56.9, "ωB97M-V in C-PCM": 40.0}, {"member": "Si(OH)₂F–OSi(OH)₃", "ωB97M-V": 36.9, "PBE0-D3(BJ)": 33.6, "r²SCAN-D4": 26.1, "LC-ωPBE-D3(BJ)": 43.5, "ωB97M-V in C-PCM": 26.2}, {"member": "Si(OH)F₂–OSi(OH)₃", "ωB97M-V": 29.4, "PBE0-D3(BJ)": 32.1, "r²SCAN-D4": 14.5, "LC-ωPBE-D3(BJ)": 31.4, "ωB97M-V in C-PCM": 29.9}, {"member": "SiF₃–OSi(OH)₃", "ωB97M-V": 0.3, "PBE0-D3(BJ)": -0.8, "r²SCAN-D4": -7.1, "LC-ωPBE-D3(BJ)": 5.7, "ωB97M-V in C-PCM": -5.5}], "agreement": {"margin": 4.0, "all methods": {"on_each_member's_sign": {"agree": 3, "disagree": 1}, "on_each_pair's_order": {"agree": 5, "disagree": 0, "too_close_to_tell": 1}}, "PBE0-D3(BJ) against ωB97M-V": {"on_each_member's_sign": {"agree": 3, "disagree": 0, "too_close_to_tell": 1}, "on_each_pair's_order": {"agree": 5, "disagree": 0, "too_close_to_tell": 1}, "mean_difference": -1.12, "mean_absolute_difference_as_percent_of_the_mean_size": 8.6, "mean_absolute_difference_in_changes_between_members_as_percent_of_their_mean_size": 12.9}, "r²SCAN-D4 against ωB97M-V": {"on_each_member's_sign": {"agree": 3, "disagree": 0, "too_close_to_tell": 1}, "on_each_pair's_order": {"agree": 6, "disagree": 0}, "mean_difference": -10.9, "mean_absolute_difference_as_percent_of_the_mean_size": 37.8, "mean_absolute_difference_in_changes_between_members_as_percent_of_their_mean_size": 15.0}, "LC-ωPBE-D3(BJ) against ωB97M-V": {"on_each_member's_sign": {"agree": 3, "disagree": 0, "too_close_to_tell": 1}, "on_each_pair's_order": {"agree": 6, "disagree": 0}, "mean_difference": 5.57, "mean_absolute_difference_as_percent_of_the_mean_size": 19.4, "mean_absolute_difference_in_changes_between_members_as_percent_of_their_mean_size": 13.2}, "ωB97M-V in C-PCM against ωB97M-V": {"on_each_member's_sign": {"agree": 3, "disagree": 0, "too_close_to_tell": 1}, "on_each_pair's_order": {"agree": 5, "disagree": 0, "too_close_to_tell": 1}, "mean_difference": -6.15, "mean_absolute_difference_as_percent_of_the_mean_size": 22.2, "mean_absolute_difference_in_changes_between_members_as_percent_of_their_mean_size": 23.9}}}]}